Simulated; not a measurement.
{"reaction": "Si(CH3)3(N(CH3)2) + Si2H6 → CH3N(CH3)Si(CH3)2SiH3 + SiH3CH3", "what": "Silylation in the gas: CH3 on Si changes places with SiH3 on the Si of Si2H6.", "about": "One reaction of two uncharged molecules in the gas. The first is a precursor for atomic layer or chemical vapour deposition, a fragment of one or the product of its earlier exchanges, and the other a co-reactant, etchant, by-product or radical that it may meet. Such reactions run where doses overlap, and are only analogues of those on a surface. The reaction was listed by rule, so the same pair may react faster in another way, and its molecules may never have been made. Each is taken as a monomer, though some, such as BH3 and many of Al's, dimerise. Formulas show which atoms are joined, and no multiple bonds.", "method": {"program": "PySCF 2.15.1, in Gaussian basis sets with density fitting. Elements beyond Kr have scalar-relativistic core potentials, and lighter ones no relativity.", "search": "The learned potential OrbMol-v2 searched each molecule's shapes, conformers and spins. It sought the path from random guesses with the bonds half made, and by drawing the free molecules together, and followed each saddle down on both sides. Isomers of one complex are taken to interconvert freely.", "structures": "The lowest few forms of each molecule and the lowest path's saddles were relaxed in ωB97X-D3(BJ), in def2-TZVP with def2-SVP on C and H. So were that path's intermediates, and the reactants' complex and the deepest one where the potential binds them by over 34 kJ/mol, in one whole spin. That functional also gave the harmonic vibrations (by finite differences), the dipoles, the Mayer bond orders and the Hirshfeld charges, whose free atoms are spherical, spin-restricted Hartree–Fock ones.", "energies": "Single points on those structures in def2-TZVPD, with no counterpoise correction. ωB97M-V is the main method, and each molecule has the spin that is lowest in it. Open shells are unrestricted, and so is a singlet saddle, pair's complex or molecule with a partly filled d shell, where ωB97X-D3(BJ) finds that lower. Those states were tested for stability only in that functional, from which the others start. The d⁰ molecules of Cr, Ru and Os were tested too, unless a doubt says otherwise, but are taken as open shells only where all four functionals prefer that by 8 kJ/mol or more, since exact exchange favours it. Other singlet molecules are restricted and untested. r²SCAN has no exact exchange, and usually puts barriers too low. Spin–orbit coupling is left out, but for the levels of free O, OH and halogen atoms, which are from separate first-order PBE0 runs in our DFT code.", "CCSD(T)": "On restricted Hartree–Fock orbitals with a frozen core, in def2-TZVPP, plus MP2's change on going to def2-QZVPP. It isn't extrapolated to a complete basis. Transition metals' outer s and p shells, and the d shells of Ga to Br and In to I, are correlated in these valence bases with no counterpoise correction, which overbinds their saddles and complexes (by up to 26 kJ/mol, or 39%, in a few tests in MP2).", "thermal_terms": "Ideal gases at 1 bar, of rigid rotors with unscaled harmonic vibrations, each in one conformer. The entropy of modes under about 100 cm⁻¹ is damped by Grimme's formula. All the methods share these terms.", "rates": "Transition-state theory from the free reactants over each saddle, with Eckart's tunnelling. That is in series with their meeting, as hard spheres 5 Å across, and with the products' parting, by detailed balance with such a meeting (or for a single product, with its falling apart at kT/h). They're forward rates, in the limit of high pressure, with any complex in a steady state. An error of 10 kJ/mol changes one eightfold at 300 °C. The shared entropies' error can be tenfold too, and isn't in the spread."}, "known_errors": ["Against measurements on small molecules, ωB97M-V missed three of our five marks. Its reaction enthalpies are off by 7 kJ/mol on average (8%) in 27 cases with no transition metal, which passed, and by 20 (24%) in 14 with one, which missed. Its 16 rates of abstraction are off threefold on average, which passed. Its 12 other rates are off twentyfold, and their changes between like cases by 106%, which missed. The worst are its only two of transition metals: Ti(NMe2)4 with NH3 is ten million times too slow, for no known reason, and Fe(CO)4 with H2, which changes spin, 20,000 times too fast. Its 20 activation energies are off by 7 kJ/mol (42%), which missed. In that order CCSD(T), which lacks that Ti case, is off by 6%, 16%, elevenfold, eightfold and 21%. Four more cases have no calculated rate. Nearly all the rates are of silanes and germanes, and none is of Mo, W, Ru, Rh or Ir, nor of an exchange between centres, a silylation, an addition to an oxo or a transfer of O.", "In 47 random cases with a rate, most of them small, a separate search from other random starts gave one over ten times higher in 1 (2%), by 300,000 times, and over ten times lower in 2.", "DFT refines only the potential's lowest saddle for a stage, unless that fails. "], "molecules": {"Si(CH3)3(N(CH3)2)": {"spin": "singlet", "reacting_bonds": ["Si–C 1.87 Å, order 1.13"], "charges_e": ["Si +0.41"], "dipole_D": 0.31, "symmetry_number": 1}, "Si2H6": {"spin": "singlet", "reacting_bonds": ["Si–Si 2.33 Å, order 0.95"], "charges_e": ["Si +0.20"], "dipole_D": 0.0, "symmetry_number": 6}, "CH3N(CH3)Si(CH3)2SiH3": {"spin": "singlet", "reacting_bonds": ["Si–Si 2.35 Å, order 0.92"], "charges_e": ["Si +0.32"], "dipole_D": 1.2, "symmetry_number": 1}, "SiH3CH3": {"spin": "singlet", "reacting_bonds": ["Si–C 1.87 Å, order 1.10"], "charges_e": ["Si +0.31"], "dipole_D": 0.83, "symmetry_number": 3}}, "reaction_enthalpy_at_298_K_kJ_mol": {"ωB97M-V": 10.9, "PW6B95-D3(BJ)": 8.6, "PBE0-D3(BJ)": 8.6, "r²SCAN-D4": 9.6, "CCSD(T)": 10.3, "range": "2.3 kJ/mol, 24% of their mean size", "signs": "agree"}, "of_which_zero_point_kJ_mol": 0.8, "reaction_entropy_at_298_K_J_mol_K": 4.7, "ωB97M-V_reaction_free_energy_at_1_bar_kJ_mol": {"100 °C": 9.4, "200 °C": 9.4, "300 °C": 9.5, "400 °C": 9.7}, "paths": [{"whole_spin": "singlet", "tries": 184, "path": "The lowest found. A lower one may exist.", "stages": [{"saddle_between": "the reactants' complex and the products' complex, by descents in DFT", "imaginary_mode_cm-1": "367i", "enthalpy_over_the_free_reactants_at_298_K_kJ_mol": {"ωB97M-V": 328.9, "PW6B95-D3(BJ)": 312.4, "PBE0-D3(BJ)": 313.4, "r²SCAN-D4": 321.7, "range": "16.5 kJ/mol, 5% of their mean size", "signs": "agree"}, "of_which_zero_point_kJ_mol": 11.3, "entropy_at_298_K_J_mol_K": -198.1, "parting": ["Si–C 2.19 Å, order 0.49", "Si–Si 2.59 Å, order 0.56"], "forming": ["Si–Si 2.88 Å, order 0.36", "Si–C 2.04 Å, order 0.67"], "other_bonds_between_the_two": ["Si–Si 2.73 Å, order 0.30"], "charge_on_the_first_reactants_atoms_e": 0.26, "structure_Å": "C 0.00 0.00 0.00; H 0.56 0.80 0.50; H 0.60 -0.35 -0.87; H -0.08 -0.84 0.71; N -1.32 0.45 -0.39; C -2.09 -0.64 -0.97; H -2.24 -1.44 -0.23; H -3.08 -0.30 -1.31; H -1.57 -1.10 -1.84; Si -1.59 2.12 -0.83; C -3.45 2.35 -0.83; H -3.70 3.08 -0.05; H -3.86 2.74 -1.78; H -3.95 1.41 -0.59; C -0.69 3.01 0.56; H 0.40 2.97 0.50; H -1.00 4.06 0.61; H -1.00 2.50 1.49; C -1.06 1.61 -2.88; H -2.14 1.40 -2.79; H -1.05 2.05 -3.90; H -0.49 0.68 -2.90; Si -1.87 4.75 -1.96; H -2.79 4.78 -3.14; H -0.99 5.95 -2.09; H -2.75 5.08 -0.78; Si 0.13 3.25 -2.63; H 0.86 3.81 -1.46; H -0.08 4.19 -3.76; H 1.23 2.37 -3.18"}]}], "rates": {"°C": [100, 200, 300, 400], "log10_rate_constant_cm3_per_molecule_and_s": {"ωB97M-V": [-62.8, -52.9, -46.4, -41.8], "PW6B95-D3(BJ)": [-60.5, -51.0, -44.9, -40.5], "PBE0-D3(BJ)": [-60.6, -51.2, -45.0, -40.6], "r²SCAN-D4": [-61.8, -52.1, -45.7, -41.2], "range": [2.3, 1.9, 1.5, 1.3]}, "ωB97M-V_log10_chance_per_collision": [-53.3, -43.5, -37.0, -32.5], "ωB97M-V_limited_at_300_°C_by": "a saddle", "ωB97M-V_tunnelling_factor_at_the_highest_saddle": [1.1, 1.1, 1.0, 1.0]}, "run_times": ["search over shapes, conformers and spins, with the learned potential OrbMol-v2, 4 runs (8 to 22 atoms): 14 to 74 s each on 4 vCPUs (AMD EPYC, Intel Xeon).", "ωB97X-D3(BJ) relaxations and vibrations, and single points in four functionals, in PySCF, 2 runs (22 atoms): 660 to 841 s each on 8 vCPUs (AMD EPYC).", "ωB97X-D3(BJ) relaxations and vibrations, and single points in four functionals, in PySCF, 2 runs (8 atoms): 60 to 72 s each on 4 vCPUs (AMD EPYC).", "search for a reaction's path, with the learned potential OrbMol-v2, 2 runs (30 atoms): 1,224 to 1,585 s each on 16 vCPUs (AMD EPYC).", "ωB97X-D3(BJ) saddle search and vibrations, and single points in four functionals, in PySCF (30 atoms): 4,340 s on 16 vCPUs (AMD EPYC).", "CCSD(T) in a triple-zeta basis, and MP2 in that and a quadruple-zeta one, in PySCF, 2 runs (22 atoms): 1,841 to 2,165 s each on 32 vCPUs (AMD EPYC).", "CCSD(T) in a triple-zeta basis, and MP2 in that and a quadruple-zeta one, in PySCF, 2 runs (8 atoms): 39 to 59 s each on 4 vCPUs (AMD EPYC)."]}